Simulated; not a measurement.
{"property": "nucleation of a metal on a surface: a small cluster, flat against heaped", "metal": "Rh", "atoms": 4, "substrate": "bare ZrN(100)", "series": ["Rh clusters on bare ZrN(100), by the number of atoms", "Clusters of 4 atoms on bare ZrN(100), by the metal", "Clusters of 4 Rh atoms, by the substrate"], "slab": "The slab was cut from the bulk crystal, with 4 atomic layers. The lowest 2 are held at the bulk's places. Its cell has 104 atoms. ", "method": "Plane-wave PAW DFT, with a dipole correction, a 3×3 k-mesh and 0.15 eV of Gaussian smearing, from which the energies are extrapolated to none. r²SCAN+rVV10 (cutoff 510 eV) chose the structures. RPBE (510 eV) and PBEsol (510 eV) relaxed those again wherever they give a value, with no wider search. All are on r²SCAN+rVV10's lattice. In the DFT code each final energy had a search for lower electronic states with collinear spins, which doesn't try every magnetic order. There is no spin–orbit, zero-point or thermal term, and no vibrations were calculated. The free atom is in each method's lowest state, which needn't be the real atom's.", "search": "The learned potentials PET-MAD-S v1.6.0 and PET-OMat-S v1.0.0 (with D3) and a third one relaxed 450 random, grown and altered starts, and any that split or came within 4.3 Å of its periodic image was dropped. r²SCAN+rVV10 at 450 eV on a 2×2 k-mesh shifted off Γ began to relax 16 of their low structures, and went on with 6, of which 3 had the full settings. A potential also chose some of the relaxations' steps, but every structure here ends on DFT's own forces (at most 0.06 eV/Å, or 0.08 in the other relaxed methods).", "definitions": "A cluster is heaped if an atom sits on top of others, or stands over 1.2 Å above one and clearly further from the slab, so an upright one counts. Any other is called flat, and can be tilted, puckered or even three-dimensional. Either may be a saddle. One under which a bond of the slab has parted counts apart, as reacted. Reactions, alloying and defects weren't searched for. But for their difference, the energies are of the lower of flat and heaped, and a positive binding is a gain.", "known_errors": "This method missed our own marks against measurements. In r²SCAN+rVV10, dimers' binding on metals had a median error of 47% (0.09 eV; always guessing the measured median gives 34%), too strong in 6 of 14, with the right sign in 10 of 11 changes over 0.1 eV. Lone atoms' binding, nearly all on metals, had a median error of 26% (0.53 eV; always guessing the measured median gives 15%), too strong in 21 of 26, with the right sign in 48 of 62 changes over 0.1 eV. Whether the flat cluster of six is the lower gave the observed wetting in 50 of 59 pairs, and wrongly said 'wets' in 9 and 'does not wet' in 0, while guessing that metals alone are wetted gets 50. No nitride, silica or passivated face was among these. A search of twice the effort from another seed, on 25 random pairs of this sort, ended over 0.1 eV lower for 8 of 129 structures and as much higher for 1 (by at most 1.2 eV, or 11% of that one's binding against free atoms). It found 6 forms that the first hadn't, and missed 3. With a denser mesh (and a metal one layer thicker) or a wider sheet, the binding per atom of 12 clusters of four against free atoms moved by at most 0.09 eV (2%). Heaped less flat moved by at most 0.11 eV (10% of its mean size), but for one case whose new search missed the lowest heap, by 2.0 eV.", "doubts": ["Some of these results are doubtful; see the notes after them."], "energies_eV": {"heaped less flat, for the whole cluster (positive if flat is lower)": {"r²SCAN+rVV10": -0.03, "RPBE": -0.22, "PBEsol": -0.06}, "binding per atom, against lone adatoms": {"r²SCAN+rVV10": 0.39, "RPBE": 0.35, "PBEsol": 0.45}, "binding of the last atom, against a lone adatom": {"r²SCAN+rVV10": 0.5, "RPBE": 0.58, "PBEsol": 0.6}, "energy per atom over the bulk metal": {"r²SCAN+rVV10": 0.84, "RPBE": 0.7, "PBEsol": 0.99}, "binding per atom, against free atoms": {"r²SCAN+rVV10": 4.95, "RPBE": 4.28, "PBEsol": 5.68}, "binding against two clusters, of 2 and 2 atoms": {"r²SCAN+rVV10": 0.37, "RPBE": 0.51, "PBEsol": 0.5}}, "agreement_on_the_sign": {"heaped less flat, for the whole cluster (positive if flat is lower)": "too close to tell, as a value is within 0.05 eV of zero", "binding per atom, against lone adatoms": "all 3 methods agree"}, "structures_in_r²SCAN+rVV10": {"surface_cell_ang": [[11.67, 0.0], [0.0, 11.67]], "flat": {"shape": "planar", "raised_atoms": 0, "distances_between_neighbours_ang": [2.94, 2.94, 2.94, 2.94], "each_atom's_nearest_in_the_slab_ang": ["N 1.97", "N 1.97", "N 1.97", "N 1.97"], "heights_over_the_clean_slab's_highest_atom_but_H_ang": [1.72, 1.72, 1.72, 1.72], "largest_move_of_a_slab_atom_but_H_ang": 0.25, "bader_charge_e": -2.31, "atoms'_Hirshfeld_moments_muB": [0.1, 0.1, 0.2, 0.2], "moment_of_the_cell_muB": 0.5, "work_function_eV": 3.43, "binding_within_the_cluster_lifted_off_and_frozen_eV": 5.3, "binding_of_that_frozen_cluster_to_the_slab_eV": 14.48, "distance_to_its_periodic_image_ang": 7.6, "atoms_from_its_middle_ang": ["Rh -0.40 2.04 0.00", "Rh -2.04 -0.40 0.00", "Rh 0.40 -2.04 0.00", "Rh 2.04 0.40 0.00"], "nearest_slab_atoms_ang": ["N 0.46 -2.27 -1.96", "N -0.46 2.27 -1.96", "N 2.27 0.46 -1.96", "N -2.27 -0.46 -1.96", "Zr 0.00 0.00 -1.74", "Zr 1.81 2.72 -1.69", "Zr 2.72 -1.81 -1.69", "Zr -1.81 -2.72 -1.69", "Zr -2.72 1.81 -1.69", "Zr 0.90 -4.49 -1.76", "Zr 4.48 0.91 -1.76", "Zr -0.91 4.49 -1.76", "Zr -4.49 -0.90 -1.76"]}, "heaped": {"shape": "three-dimensional", "raised_atoms": 1, "distances_between_neighbours_ang": [2.47, 2.53, 2.53, 2.82, 2.82], "each_atom's_nearest_in_the_slab_ang": ["N 2.01", "Zr 3.35", "N 1.98", "N 2.01"], "heights_over_the_clean_slab's_highest_atom_but_H_ang": [1.72, 3.34, 1.7, 1.72], "largest_move_of_a_slab_atom_but_H_ang": 0.27, "bader_charge_e": -2.06, "atoms'_Hirshfeld_moments_muB": [0.0, 0.0, 0.0, 0.0], "moment_of_the_cell_muB": 0.0, "work_function_eV": 3.61, "binding_within_the_cluster_lifted_off_and_frozen_eV": 7.96, "binding_of_that_frozen_cluster_to_the_slab_eV": 11.85, "distance_to_its_periodic_image_ang": 7.9, "atoms_from_its_middle_ang": ["Rh -2.00 0.18 -0.40", "Rh -0.07 0.35 1.22", "Rh 0.29 -1.46 -0.42", "Rh 1.78 0.94 -0.40"], "nearest_slab_atoms_ang": ["N 0.35 -1.74 -2.38", "N 2.20 1.02 -2.36", "N -2.42 0.09 -2.36", "Zr -0.12 0.61 -2.12", "Zr 2.59 -1.26 -2.08", "Zr -1.91 -2.16 -2.08", "Zr 1.70 3.25 -2.12", "Zr -2.81 2.34 -2.12", "Zr 0.79 -3.93 -2.15", "Zr 4.37 1.46 -2.17", "Zr -4.60 -0.35 -2.17"]}}, "lone_adatom": {"binding_against_the_free_atom_eV": {"r²SCAN+rVV10": 4.56, "RPBE": 3.94, "PBEsol": 5.23}, "in_r²SCAN+rVV10": {"each_atom's_nearest_in_the_slab_ang": ["N 1.95"], "heights_over_the_clean_slab's_highest_atom_but_H_ang": [1.69], "largest_move_of_a_slab_atom_but_H_ang": 0.25, "bader_charge_e": -0.73, "atoms'_Hirshfeld_moments_muB": [0.0], "moment_of_the_cell_muB": 0.0, "work_function_eV": 2.6}}, "free_atom's_unpaired_electrons": {"r²SCAN+rVV10": 3.0, "RPBE": 3.0, "PBEsol": 3.0}, "bulk_metal_cohesive_energy_eV": {"r²SCAN+rVV10": 5.79, "RPBE": 4.99, "PBEsol": 6.67}, "clean_slab_in_r²SCAN+rVV10": {"work_function_eV": 2.29}, "other_runs": "Those of the lone adatom, the clean slab and the other references are in this pair's record of two atoms, and each smaller cluster's in its own.", "notes_on_the_results": {"doubts": ["The program questioned the state or energy of the heaped cluster of 3 in r²SCAN+rVV10 (density_in_vacuum), the heaped cluster of 3 in RPBE (density_in_vacuum) and the heaped cluster in RPBE (density_in_vacuum)."]}, "run_times": ["relaxations with a learned potential, and not DFT, 5 runs (108 atoms): 1 to 19 s each on one shared H100.", "search for a cluster's structures on the learned potential PET-MAD-S v1.6.0 (108 atoms): 511 s on 8 vCPUs (AMD EPYC).", "search for a cluster's structures on the learned potential PET-OMat-S v1.0.0 (108 atoms): 415 s on 8 vCPUs (AMD EPYC).", "r²SCAN+rVV10 points of a first look at a cluster, in the DFT code, 7 runs (108 atoms): 119 to 364 s each on 16 vCPUs (AMD EPYC, Intel Xeon).", "r²SCAN+rVV10 points of a first look at a cluster (first steps chosen on PET-MAD-S v1.6.0, corrected to them), in the DFT code, 3 runs (108 atoms): 213 to 481 s each on 16 vCPUs (AMD EPYC, Intel Xeon).", "r²SCAN+rVV10 points of a first look at a cluster (first steps chosen on PET-OMat-S v1.0.0, corrected to them), in the DFT code, 6 runs (108 atoms): 210 to 429 s each on 16 vCPUs (AMD EPYC, Intel Xeon).", "r²SCAN+rVV10 points that relax a cluster (first steps chosen on PET-OMat-S v1.0.0, corrected to them), in the DFT code (108 atoms): 192 s on 8 vCPUs (AMD EPYC).", "r²SCAN+rVV10 points that relax a cluster, with the search for lower states (first steps chosen on PET-OMat-S v1.0.0, corrected to them), in the DFT code, 2 runs (108 atoms): 806 to 843 s each on 32 vCPUs (AMD EPYC).", "r²SCAN+rVV10 points that relax a cluster, with the search for lower states (first steps chosen on PET-MAD-S v1.6.0, corrected to them), in the DFT code (108 atoms): 1,181 s on 32 vCPUs (AMD EPYC).", "RPBE points that relax a cluster, with the search for lower states (first steps chosen on PET-OMat-S v1.0.0, corrected to them), in the DFT code, 2 runs (108 atoms): 330 to 560 s each on 32 vCPUs (AMD EPYC).", "PBEsol points that relax a cluster, with the search for lower states (first steps chosen on PET-OMat-S v1.0.0, corrected to them), in the DFT code, 2 runs (108 atoms): 266 to 439 s each on 32 vCPUs (AMD EPYC, Intel Xeon).", "r²SCAN+rVV10 single points of a cluster lifted off its slab, with the search for lower states, in the DFT code, 2 runs (4 atoms): 510 to 1,009 s each on 8 vCPUs (Intel Xeon)."]}